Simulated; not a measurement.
{"formula": "Ti6In2N", "space_group": "P-3m1", "property": "magnetic ground state among collinear orders", "method": {"name": "r²SCAN", "program": "dft", "known_error": "On metals with no moment on V to Ni or in an f shell in our tests, it told rightly whether a magnet has a net moment or is an antiferromagnet in 4 of 7, gave moments to 7 of 18 that have no magnetic order, and made weak magnets' moments several times too large. Its competing phases and elements may have used one too. Put on one zero, their energies agreed within 0.13 meV per atom in nine of ten, but about one magnetic run in fifty ended in another state."}, "notes": ["The moments are spins alone, and a site's is that within a sphere whose radius is about 0.4 of its atom's shortest bond."], "caution": "Some of these results are doubtful; see the notes after them.", "values": {"magnetic_order": "antiferromagnetic", "kind_of_order_is_decided_in_this_method": true, "net_moment_μB_per_formula_unit": 0.0, "site_moments_μB": {"Ti": [0.41, -0.41, 0.36, -0.36], "N": [0.04, -0.04]}, "list_of_orders": [{"order": "spins opposed in none of the other Ti–Ti pairs at 2.89 Å, none of the bridged Ti–Ti pairs at 2.90 Å, all of the Ti–Ti pairs at 2.97 Å, none at 3.02 Å, none at 4.10 Å, all at 4.16 Å and none at 4.18 Å", "energy_meV_per_magnetic_atom": -3.9}, {"order": "the ground state's order (spins opposed in none of the other Ti–Ti pairs at 2.89 Å, none of the bridged Ti–Ti pairs at 2.90 Å, none of the Ti–Ti pairs at 2.97 Å, 2/3 at 3.02 Å, none at 4.10 Å, none at 4.16 Å and 2/3 at 4.18 Å)", "energy_meV_per_magnetic_atom": -3.6}, {"order": "parallel spins (0.2 to 0.5 μB on only 2/3 of the Ti)", "energy_meV_per_magnetic_atom": -2.7}, {"order": "parallel spins (0.2 μB on Ti)", "energy_meV_per_magnetic_atom": 0}]}, "structure": {"cell": {"a": 5.94, "c": 4.812}, "sites": [["Ti", "6i", 0.1629, 0.8371, 0.2561], ["In", "2d", "1/3", "2/3", 0.7544], ["N", "1a", 0, 0, 0]], "relaxed_in": "r²SCAN", "starting_structure": "a guess, made by putting other elements into another crystal's structure, and relaxing or resizing it with learned potentials"}, "ground_state": {"method": "r²SCAN", "program": "dft", "energy_above_hull_meV_per_atom": 0}, "notes_on_the_results": {"notes": ["By their coarse meshes of k-points, the list's energies can be several meV off.", "Spins are parallel out to 2.98 Å, and opposed in 2/3 of the Ti–Ti pairs at 3.04 Å and in none at 4.09 Å. The pairs that N bridges at over 140° are Ti–N–Ti at 4.16 Å (180°), all parallel. DFT often gives a metal weak moments that the real one lacks, so this one's may not be real.", "This is the lowest state found from 13 collinear starts. The list's distances and energies, per Ti, are from rougher runs with fewer k-points, on the structure relaxed from parallel spins. With the two compared states relaxed and with the full k-points, this state lies 5.1 meV per Ti below parallel spins. The order that is lowest in the list ends 6.1 meV per Ti above this one. The list leaves out further states, from −0.3 up.", "In its magnetic order, a distortion strains the crystal by up to 2.0% and shifts atoms by up to 0.08 Å, which is averaged out in the structure that is given."]}}